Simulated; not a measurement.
{"material": "P4mm PbTiO₃(100) on Pm-3m CsPbBr₃(110)", "family": "junctions of semiconductors and insulators", "design": {"substrate": "CsPbBr3 Pm-3m", "film": "PbTiO3", "fit": 1}, "method": "One abrupt interface between two stoichiometric slabs in vacuum, at 0 K, with the film strained to the substrate. Indices are on the axes of each space group's standard setting. Each crystal was relaxed beforehand in r²SCAN+rVV10 in VASP. The learned potential PET-MAD ranked its faces and endings, and with D3 chose the arrangement, and but for magnetic metals and some other magnets set the film's thinning and inner displacements and each slab's far face, which DFT holds as they are. r²SCAN+rVV10 in our DFT code (PAW, 480 eV, dipole correction) relaxed up to 6 Å on each side of the interface, and the same atoms of each slab alone, for up to three pairs of endings. The values are those of the pair with the highest work of separation less the cost of its two cuts, which is the potential's less what the bare slabs gain in DFT. Band edges are those of the unstrained bulk crystals in HSE06, plus any spin–orbit shift, lined up by the atoms' potentials in each slab's middle, and followed to the interface along any field there. The spin–orbit shifts of CsPbBr₃ and PbTiO₃ are HSE06's own, on that build. They're how far the whole zone's edges move, against the mean potential, when the coupling is turned on.", "check_against_measurements": {"summary": "The valence offsets were compared with published measurements on 103 pairs, whatever face was measured, and the conduction offsets on 40, many of them derived from measured gaps. They were 0.91 and 0.93 eV off (root mean square). Half of the valence offsets were within 0.38 eV, but 19 missed by over 1 eV, and the worst by 3.9 eV. Sorted afterwards, those with a face that is said to be made neutral by a partly filled plane, or with a warning of a field, did no better than predicting no change, and those with a gap of over 6 eV were about 1.2 eV off. The work and the dipole are unchecked. About a fifth of the library was added after this comparison: most of its magnets, ordered alloys and semimetals, every crystal of over 24 atoms, and those with Pr, Nd or a noble gas.", "properties": {"valence offset": {"bar": "missed, with a mean error in a change of 0.92 eV, against a bar of 0.35 and 1.76 for predicting no change", "least_change_taken_as_resolved": "0.95 eV"}, "conduction offset": {"bar": "missed, with a mean error in a change of 0.70 eV, against a bar of 0.35 and 1.42 for predicting no change", "least_change_taken_as_resolved": "0.95 eV"}}}, "warnings": ["Nothing tests how far the two crystals would react in time, or whether this interface could be grown. Other faces, endings or oxygen contents can give very different values."], "caution": "Some of these results are doubtful; see the notes after them.", "substrate": {"formula": "CsPbBr3", "space_group": "Pm-3m", "lattice_lengths_A": [5.88, 5.88, 5.88], "face": "(110)", "cells_in_the_ending": 1, "outer_planes_before_relaxing": "Br, CsPbBr at 2.1 Å (the cut goes through a plane of Br₂, and leaves it partly filled, with Br)", "on_the_relaxed_bare_face": "each element's outermost atom lies at a depth of 0.0 Å for Br, 1.2 Å for Pb and 1.8 Å for Cs", "hse06_gap_eV": 0.8, "r2scan_rvv10_gap_without_spin_orbit_coupling_eV": 1.89, "spin_orbit_coupling_included": true, "bare_ionisation_energy_eV": 5.38, "bare_electron_affinity_eV": 4.58}, "film": {"formula": "PbTiO3", "space_group": "P4mm", "lattice_lengths_A": [3.895, 3.895, 4.133], "face": "(100)", "cells_in_the_ending": 1, "outer_planes_before_relaxing": "TiO₂, PbO at 1.9 Å", "on_the_relaxed_bare_face": "each element's outermost atom lies at a depth of 0.0 Å for O, 0.2 Å for Ti and 1.7 Å for Pb", "note": "The lattice lengths are the unstrained crystal's, and the bare levels the strained film's.", "hse06_gap_eV": 2.84, "r2scan_rvv10_gap_without_spin_orbit_coupling_eV": 2.0, "spin_orbit_coupling_included": true, "bare_ionisation_energy_eV": 6.19, "bare_electron_affinity_eV": 3.34}, "fit": "6 cells of PbTiO₃(100) on 2 of CsPbBr₃(110), with [001] along [1-10], in 97.8 Å² and 200 atoms; the film is strained by +0.6% and +0.6% in the plane and −0.3% along its normal", "values": {"valence_offset_eV": -1.25, "conduction_offset_eV": 0.79, "work_of_separation_J_per_m2": 0.4, "shortest_distance_across_A": 2.65, "interface_dipole_eV": -0.45, "alignment": "straddling (type I), with the lower conduction edge in CsPbBr₃ and the higher valence edge in CsPbBr₃"}, "standard_errors": {}, "definitions": {"valence_offset_eV": "The film's valence edge less the substrate's.", "conduction_offset_eV": "The film's conduction edge less the substrate's.", "work_of_separation_J_per_m2": "The energy to part the interface into two relaxed slabs, with the film still strained.", "shortest_distance_across_A": "The shortest distance between an atom of the substrate and one of the film.", "interface_dipole_eV": "How far joining raises the film's levels against the substrate's, from where a common vacuum level puts them."}, "search": ["the learned potential PET-MAD, with D3's dispersion, relaxed 32 placings of 2 pairs of endings, and has a work of separation of 0.40 J/m² for this one", "CsPbBr₃ ends, before relaxing and in one cell of its face, in Br, CsPbBr at 2.1 Å (the cut goes through a plane of Br₂, and leaves it partly filled, with Br)", "PbTiO₃ ends, before relaxing and in one cell of its face, in TiO₂, PbO at 1.9 Å"], "other_endings": ["in the same DFT with PbTiO₃ ending in PbO, TiO₂ at 1.9 Å, which ranks 0.21 J/m² behind: valence offset +0.25 eV, conduction offset +2.29 eV, dipole +0.01 eV and work of separation 0.20 J/m², with a bare ionisation energy of 5.14 eV for PbTiO₃ and Pb–Br nearest across (its joined cell's furthest atom, of Br, moved 1.51 Å; less sure, for a rearranged joined cell and a slab that may have changed form)"], "bonding": "shortest distance across 2.65 Å (Ti–Br, the film's atom first); contacts within 1.17 times their covalent radii and 0.7 Å of both atoms' shortest: Ti–Br 3.1 per nm² at 2.65–2.85 Å, Ti–Pb 2.0 per nm² at 3.43–3.46 Å, O–Cs 2.0 per nm² at 3.54–3.60 Å, Ti–Cs 1.0 per nm² at 3.98 Å", "structure": {"cell_A": [[0.0, 8.316, 0.0], [-11.761, 0.0, 0.0], [0.0, 0.0, 51.84]], "symbols": "Br Cs Pb Br Br Br Cs Pb Br Br Br Cs Pb Br Br Br Cs Pb Br Br Br Cs Pb Br Br Br Cs Pb Br Br Br Cs Pb Br Br Br Cs Pb Br Br Br Cs Pb Br Br Br Cs Pb Br Br Pb O Ti O O Pb O Ti O O Pb O Ti O O Pb O Ti O O Pb O Ti O O Pb O Ti O O Pb O Ti O O Pb O Ti O O Pb O Ti O O Pb O Ti O O Pb O Ti O O Pb O Ti O O Pb O Ti O O Pb O Ti O O Pb O Ti O O Pb O Ti O O Pb O Ti O O Pb O Ti O O Pb O Ti O O Pb O Ti O O Pb O Ti O O Pb O Ti O O Pb O Ti O O Pb O Ti O O Pb O Ti O O Pb O Ti O O Pb O Ti O O Pb O Ti O O Pb O Ti O O Pb O Ti O O", "substrate_atoms": 50, "positions_from_the_learned_potential_A": [[-2.94, 7.05, 6.71], [-5.88, 8.3, 8.5], [-2.95, 4.54, 7.93], [-5.88, 4.3, 8.32], [-2.95, 1.88, 9.92], [-2.94, 5.79, 10.47], [-5.88, 4.16, 12.2], [-2.94, 0.0, 12.2], [-5.88, 0.0, 12.2], [-2.94, 6.24, 14.28], [-2.94, 2.08, 14.28], [-5.88, 0.0, 16.36], [-2.94, 4.16, 16.36], [-5.88, 4.16, 16.36], [-2.94, 2.08, 18.43], [-2.94, 6.24, 18.43], [-5.88, 4.16, 20.51], [-2.94, 0.0, 20.51], [-5.88, 0.0, 20.51], [-2.54, 5.86, 22.24], [-2.83, 2.15, 22.63], [-5.88, 1.19, 24.15], [-3.05, 4.68, 25.02], [-5.87, 4.68, 24.13], [-3.4, 7.49, 25.19], [-8.82, 7.05, 6.71], [-0.0, 8.3, 8.5], [-8.83, 4.54, 7.93], [-0.0, 4.3, 8.32], [-8.83, 1.88, 9.92], [-8.82, 5.79, 10.47], [0.0, 4.16, 12.2], [-8.82, 0.0, 12.2], [0.0, 0.0, 12.2], [-8.82, 6.24, 14.28], [-8.82, 2.08, 14.28], [0.0, 0.0, 16.36], [-8.82, 4.16, 16.36], [0.0, 4.16, 16.36], [-8.82, 2.08, 18.43], [-8.82, 6.24, 18.43], [0.0, 4.16, 20.51], [-8.82, 0.0, 20.51], [0.0, 0.0, 20.51], [-9.2, 5.83, 22.23], [-8.93, 2.15, 22.64], [-0.01, 0.25, 24.12], [-8.7, 4.68, 24.96], [-11.75, 3.71, 25.02], [-8.36, 7.49, 25.17], [-5.89, 1.51, 45.11], [-7.86, 7.04, 45.13], [-7.85, 7.42, 43.29], [-7.86, 0.88, 43.27], [-5.9, 7.05, 43.25], [-5.89, 1.35, 41.27], [-7.86, 7.06, 41.29], [-7.86, 7.41, 39.37], [-7.86, 0.87, 39.37], [-5.9, 7.09, 39.37], [-5.9, 1.33, 37.42], [-7.86, 7.08, 37.42], [-7.86, 7.41, 35.48], [-7.86, 0.87, 35.48], [-5.9, 7.09, 35.48], [-5.9, 1.33, 33.54], [-7.86, 7.08, 33.54], [-7.89, 7.37, 31.61], [-7.81, 0.83, 31.56], [-5.89, 7.04, 31.56], [-5.93, 1.22, 29.87], [-7.8, 7.03, 29.61], [-7.87, 7.51, 27.76], [-7.89, 0.94, 27.81], [-5.87, 7.21, 27.64], [-5.89, 5.67, 45.11], [-7.86, 2.88, 45.13], [-7.85, 3.26, 43.29], [-7.86, 5.04, 43.27], [-5.9, 2.9, 43.25], [-5.89, 5.51, 41.27], [-7.86, 2.9, 41.29], [-7.86, 3.25, 39.37], [-7.86, 5.03, 39.37], [-5.9, 2.93, 39.37], [-5.9, 5.48, 37.42], [-7.86, 2.92, 37.42], [-7.86, 3.25, 35.48], [-7.86, 5.03, 35.48], [-5.9, 2.93, 35.48], [-5.9, 5.48, 33.54], [-7.86, 2.92, 33.54], [-7.9, 3.29, 31.65], [-7.85, 5.05, 31.64], [-5.9, 2.89, 31.63], [-5.91, 5.53, 29.54], [-7.8, 3.04, 29.69], [-7.84, 3.12, 27.88], [-7.9, 4.86, 27.45], [-5.91, 2.87, 27.57], [-9.81, 1.51, 45.11], [-0.02, 7.04, 45.13], [-0.01, 7.42, 43.29], [-0.02, 0.88, 43.27], [-9.82, 7.05, 43.25], [-9.81, 1.35, 41.27], [-0.02, 7.06, 41.29], [-0.02, 7.41, 39.37], [-0.02, 0.87, 39.37], [-9.82, 7.09, 39.37], [-9.82, 1.33, 37.42], [-0.02, 7.08, 37.42], [-0.02, 7.41, 35.48], [-0.02, 0.87, 35.48], [-9.82, 7.09, 35.48], [-9.82, 1.33, 33.54], [-0.02, 7.08, 33.54], [-0.02, 7.42, 31.65], [-0.02, 0.86, 31.63], [-9.8, 7.09, 31.62], [-9.94, 1.26, 29.46], [-0.01, 7.11, 29.74], [-0.04, 7.32, 27.95], [-0.01, 0.77, 27.74], [-9.81, 7.11, 27.82], [-9.81, 5.67, 45.11], [-0.02, 2.88, 45.13], [-0.01, 3.26, 43.29], [-0.02, 5.04, 43.27], [-9.82, 2.9, 43.25], [-9.81, 5.51, 41.27], [-0.02, 2.9, 41.29], [-0.02, 3.25, 39.37], [-0.02, 5.03, 39.37], [-9.82, 2.93, 39.37], [-9.82, 5.48, 37.42], [-0.02, 2.92, 37.42], [-0.02, 3.25, 35.48], [-0.02, 5.03, 35.48], [-9.82, 2.93, 35.48], [-9.82, 5.48, 33.54], [-0.02, 2.92, 33.54], [-0.02, 3.26, 31.6], [-0.02, 5.01, 31.62], [-9.8, 2.95, 31.63], [-9.76, 5.4, 29.47], [-11.76, 2.92, 29.64], [-0.04, 3.32, 27.74], [-0.01, 5.1, 27.86], [-9.82, 2.93, 27.71], [-1.97, 1.51, 45.11], [-3.94, 7.04, 45.13], [-3.93, 7.42, 43.29], [-3.94, 0.88, 43.27], [-1.98, 7.05, 43.25], [-1.97, 1.35, 41.27], [-3.94, 7.06, 41.29], [-3.94, 7.41, 39.37], [-3.94, 0.87, 39.37], [-1.98, 7.09, 39.37], [-1.98, 1.33, 37.42], [-3.94, 7.08, 37.42], [-3.94, 7.41, 35.48], [-3.94, 0.87, 35.48], [-1.98, 7.09, 35.48], [-1.98, 1.33, 33.54], [-3.94, 7.08, 33.54], [-3.91, 7.38, 31.61], [-3.98, 0.83, 31.56], [-1.99, 7.09, 31.61], [-1.88, 1.29, 29.46], [-3.97, 7.04, 29.6], [-3.99, 7.54, 27.75], [-3.91, 0.98, 27.78], [-1.96, 7.1, 27.81], [-1.97, 5.67, 45.11], [-3.94, 2.88, 45.13], [-3.93, 3.26, 43.29], [-3.94, 5.04, 43.27], [-1.98, 2.9, 43.25], [-1.97, 5.51, 41.27], [-3.94, 2.9, 41.29], [-3.94, 3.25, 39.37], [-3.94, 5.03, 39.37], [-1.98, 2.93, 39.37], [-1.98, 5.48, 37.42], [-3.94, 2.92, 37.42], [-3.94, 3.25, 35.48], [-3.94, 5.03, 35.48], [-1.98, 2.93, 35.48], [-1.98, 5.48, 33.54], [-3.94, 2.92, 33.54], [-3.91, 3.28, 31.64], [-3.95, 5.04, 31.64], [-1.99, 2.94, 31.61], [-2.08, 5.4, 29.45], [-4.0, 3.04, 29.67], [-4.08, 3.08, 27.87], [-3.88, 4.8, 27.39], [-1.91, 2.95, 27.7]], "relaxed_positions_A": [[-2.94, 7.05, 6.71], [-5.88, 8.3, 8.5], [-2.95, 4.54, 7.93], [-5.88, 4.3, 8.32], [-2.95, 1.88, 9.92], [-2.94, 5.79, 10.47], [-5.88, 4.16, 12.2], [-2.94, 0.0, 12.2], [-5.88, 0.0, 12.2], [-2.94, 6.24, 14.28], [-2.94, 2.08, 14.28], [-5.88, 0.0, 16.36], [-2.94, 4.16, 16.36], [-5.88, 4.16, 16.36], [-2.94, 2.08, 18.43], [-2.94, 6.24, 18.43], [-5.88, 4.16, 20.51], [-2.94, 0.0, 20.51], [-5.88, 0.0, 20.51], [-2.56, 5.79, 22.23], [-2.88, 2.11, 22.69], [-5.89, 1.19, 24.43], [-3.03, 4.64, 24.89], [-5.87, 4.68, 24.09], [-3.35, 7.42, 25.17], [-8.82, 7.05, 6.71], [-0.0, 8.3, 8.5], [-8.83, 4.54, 7.93], [-0.0, 4.3, 8.32], [-8.83, 1.88, 9.92], [-8.82, 5.79, 10.47], [0.0, 4.16, 12.2], [-8.82, 0.0, 12.2], [0.0, 0.0, 12.2], [-8.82, 6.24, 14.28], [-8.82, 2.08, 14.28], [0.0, 0.0, 16.36], [-8.82, 4.16, 16.36], [0.0, 4.16, 16.36], [-8.82, 2.08, 18.43], [-8.82, 6.24, 18.43], [0.0, 4.16, 20.51], [-8.82, 0.0, 20.51], [0.0, 0.0, 20.51], [-9.17, 5.75, 22.2], [-8.89, 2.11, 22.7], [-0.02, 0.29, 24.14], [-8.74, 4.6, 24.8], [-11.75, 3.84, 24.92], [-8.43, 7.39, 25.16], [-5.89, 1.53, 45.08], [-7.86, 7.05, 45.1], [-7.85, 7.44, 43.26], [-7.87, 0.89, 43.24], [-5.9, 7.07, 43.23], [-5.89, 1.37, 41.24], [-7.86, 7.08, 41.26], [-7.86, 7.42, 39.34], [-7.86, 0.89, 39.34], [-5.9, 7.1, 39.34], [-5.9, 1.34, 37.4], [-7.86, 7.09, 37.4], [-7.86, 7.42, 35.45], [-7.86, 0.89, 35.45], [-5.9, 7.1, 35.45], [-5.9, 1.34, 33.51], [-7.86, 7.09, 33.51], [-7.87, 7.41, 31.59], [-7.82, 0.86, 31.54], [-5.9, 7.09, 31.56], [-5.93, 1.25, 29.71], [-7.8, 7.06, 29.61], [-7.87, 7.46, 27.75], [-7.88, 0.9, 27.77], [-5.88, 7.21, 27.63], [-5.89, 5.69, 45.08], [-7.86, 2.9, 45.1], [-7.85, 3.28, 43.26], [-7.87, 5.05, 43.24], [-5.9, 2.91, 43.23], [-5.89, 5.53, 41.24], [-7.86, 2.92, 41.26], [-7.86, 3.26, 39.34], [-7.86, 5.04, 39.34], [-5.9, 2.94, 39.34], [-5.9, 5.5, 37.4], [-7.86, 2.94, 37.4], [-7.86, 3.26, 35.45], [-7.86, 5.04, 35.45], [-5.9, 2.94, 35.45], [-5.9, 5.5, 33.51], [-7.86, 2.94, 33.51], [-7.88, 3.28, 31.62], [-7.85, 5.04, 31.6], [-5.9, 2.92, 31.59], [-5.91, 5.51, 29.5], [-7.81, 3.01, 29.64], [-7.83, 3.2, 27.84], [-7.85, 4.96, 27.59], [-5.91, 2.89, 27.54], [-9.81, 1.53, 45.08], [-0.02, 7.05, 45.1], [-0.01, 7.44, 43.26], [-0.02, 0.89, 43.24], [-9.82, 7.07, 43.23], [-9.81, 1.37, 41.24], [-0.02, 7.08, 41.26], [-0.02, 7.42, 39.34], [-0.02, 0.89, 39.34], [-9.82, 7.1, 39.34], [-9.82, 1.34, 37.4], [-0.02, 7.09, 37.4], [-0.02, 7.42, 35.45], [-0.02, 0.89, 35.45], [-9.82, 7.1, 35.45], [-9.82, 1.34, 33.51], [-0.02, 7.09, 33.51], [-0.03, 7.44, 31.62], [-0.02, 0.89, 31.59], [-9.81, 7.1, 31.58], [-9.9, 1.27, 29.39], [-0.02, 7.12, 29.71], [-0.03, 7.33, 27.92], [-0.01, 0.79, 27.71], [-9.83, 7.12, 27.84], [-9.81, 5.69, 45.08], [-0.02, 2.9, 45.1], [-0.01, 3.28, 43.26], [-0.02, 5.05, 43.24], [-9.82, 2.91, 43.23], [-9.81, 5.53, 41.24], [-0.02, 2.92, 41.26], [-0.02, 3.26, 39.34], [-0.02, 5.04, 39.34], [-9.82, 2.94, 39.34], [-9.82, 5.5, 37.4], [-0.02, 2.94, 37.4], [-0.02, 3.26, 35.45], [-0.02, 5.04, 35.45], [-9.82, 2.94, 35.45], [-9.82, 5.5, 33.51], [-0.02, 2.94, 33.51], [-0.02, 3.26, 31.57], [-0.02, 5.02, 31.58], [-9.81, 2.96, 31.58], [-9.77, 5.44, 29.54], [-11.77, 2.95, 29.57], [-0.03, 3.35, 27.73], [-0.02, 5.11, 27.82], [-9.8, 2.98, 27.62], [-1.97, 1.53, 45.08], [-3.94, 7.05, 45.1], [-3.93, 7.44, 43.26], [-3.94, 0.89, 43.24], [-1.98, 7.07, 43.23], [-1.97, 1.37, 41.24], [-3.94, 7.08, 41.26], [-3.94, 7.42, 39.34], [-3.94, 0.89, 39.34], [-1.98, 7.1, 39.34], [-1.98, 1.34, 37.4], [-3.94, 7.09, 37.4], [-3.94, 7.42, 35.45], [-3.94, 0.89, 35.45], [-1.98, 7.1, 35.45], [-1.98, 1.34, 33.51], [-3.94, 7.09, 33.51], [-3.93, 7.41, 31.58], [-3.97, 0.86, 31.54], [-1.99, 7.11, 31.58], [-1.9, 1.28, 29.39], [-3.98, 7.07, 29.59], [-3.98, 7.5, 27.74], [-3.92, 0.94, 27.75], [-1.95, 7.12, 27.82], [-1.97, 5.69, 45.08], [-3.94, 2.9, 45.1], [-3.93, 3.28, 43.26], [-3.94, 5.05, 43.24], [-1.98, 2.91, 43.23], [-1.97, 5.53, 41.24], [-3.94, 2.92, 41.26], [-3.94, 3.26, 39.34], [-3.94, 5.04, 39.34], [-1.98, 2.94, 39.34], [-1.98, 5.5, 37.4], [-3.94, 2.94, 37.4], [-3.94, 3.26, 35.45], [-3.94, 5.04, 35.45], [-1.98, 2.94, 35.45], [-1.98, 5.5, 33.51], [-3.94, 2.94, 33.51], [-3.92, 3.27, 31.61], [-3.95, 5.04, 31.6], [-1.99, 2.95, 31.57], [-2.06, 5.43, 29.5], [-3.99, 3.02, 29.62], [-4.02, 3.16, 27.83], [-3.91, 4.91, 27.51], [-1.94, 2.97, 27.62]], "largest_force_eV_per_A": 0.068}, "notes_on_the_results": {"warnings": ["CsPbBr₃'s bare levels, and so the dipole, are those of its partly filled plane, and may be far from a real surface's. So may the line-up, where the crystals hardly bond.", "The joined cell has rearranged, moving an atom of Br in CsPbBr₃ by 2.0 Å, and another search could end elsewhere.", "In the joined cell, through much of the slab of CsPbBr₃, some distances between neighbours have changed by about 0.4 Å beyond any strain, so it may no longer have the structure that is named.", "The comparison with measurements had no search of the whole zone, and took every spin–orbit shift from r²SCAN, so it doesn't test how the edges of CsPbBr₃ and PbTiO₃ are found here."]}, "run_times": ["structure search with the learned potential PET-MAD and D3 (200 atoms): 499 s on 16 vCPUs (AMD EPYC).", "r²SCAN+rVV10 potentials and edges of a bulk crystal in our DFT code, 2 runs (5 atoms): 4 s each on 16 vCPUs (AMD EPYC).", "HSE06 band edges of a bulk crystal in our DFT code, 2 runs (5 atoms): 9 to 10 s each on 16 vCPUs (AMD EPYC).", "r²SCAN+rVV10 relaxation of a slab in our DFT code, 5 runs (50 to 200 atoms): 52 to 648 s each on 16 vCPUs (Intel Xeon).", "r²SCAN+rVV10 single point of a slab in our DFT code, 5 runs (50 to 200 atoms): 49 to 303 s each on 16 vCPUs (Intel Xeon).", "HSE06 band edges of CsPbBr₃, at listed points and over the zone, in our DFT code (5 atoms): 12 s on 16 vCPUs (Intel Xeon).", "HSE06 band edges of CsPbBr₃ over the zone, without and with spin–orbit coupling, each started from r²SCAN, in our DFT code (5 atoms): 129 s on 16 vCPUs (Intel Xeon).", "HSE06 band edges of PbTiO₃, at listed points and over the zone, in our DFT code (5 atoms): 12 s on 16 vCPUs (AMD EPYC).", "HSE06 band edges of PbTiO₃ over the zone, without and with spin–orbit coupling, each started from r²SCAN, in our DFT code (5 atoms): 39 s on 16 vCPUs (Intel Xeon)."]}